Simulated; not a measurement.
{"material": "Im-3m Na(110) on P6₃/mmc WS₂(0001)", "family": "metals on semiconductors and insulators", "design": {"substrate": "WS2", "film": "Na", "fit": 1}, "method": "One abrupt interface between two stoichiometric slabs in vacuum, at 0 K, with the film strained to the substrate. Indices are on the axes of each space group's standard setting. Each crystal was relaxed beforehand in r²SCAN+rVV10 in VASP. The learned potential PET-MAD ranked its faces and endings, and with D3 chose the arrangement, and but for magnetic metals and some other magnets set the film's thinning and inner displacements and each slab's far face, which DFT holds as they are. r²SCAN+rVV10 in our DFT code (PAW, 480 eV, dipole correction) relaxed up to 6 Å on each side of the interface, and the same atoms of each slab alone, for up to three pairs of endings. The values are those of the pair with the highest work of separation less the cost of its two cuts, which is the potential's less what the bare slabs gain in DFT. Band edges are those of the unstrained bulk crystals in HSE06, plus any spin–orbit shift from r²SCAN in VASP, lined up by the atoms' potentials in each slab's middle, and followed to the interface along any field there.", "check_against_measurements": {"summary": "The barriers were compared with published measurements on 249 pairs, whatever face was measured and with a pair's two barriers related by its measured gap, and were 0.45 eV off for electrons and 0.53 for holes (root mean square), with the largest misses on wide gaps. Their differences between two substrates under one metal beat predicting none, though for electrons only narrowly without the gaps of over 5 eV, but those between two metals on one substrate didn't: they were 0.44 eV off against 0.38, though 70% of those measured at 0.2 eV or more had the right sign. The works were compared with those of 62 pairs, mostly from liquid drops on ceramics or glass and then raised by 28% (the median by which the solid metals' calculated surface energies exceed their liquids' measured surface tensions), and were 0.76 J/m² too high on average, most of all on nitrides, SiC and diamond, and their differences were worse than predicting none (1.04 against 0.54 J/m²). The dipole is unchecked. Where two metals' barriers were calculated to differ by 0.65 eV or more, the measured difference was typically a third of that, so a ranking of metals is the calculation's, and may not hold in real contacts. The 25 electron barriers that were calculated at 0.6 eV or less, with 1.5 eV or more for holes, were 0.5 eV too low on average. About a fifth of the library was added after this comparison: most of its magnets, ordered alloys and semimetals, every crystal of over 24 atoms, and those with Pr, Nd or a noble gas. Eleven electron barriers with those metals, seven of them Cr's, were then 0.77 eV off, or 0.43 without Cr on BN, which was 2.2 eV too low. Three more were stopped unfinished.", "properties": {"electron barrier": {"bar": "missed, with an error in a change of substrate of 0.63 eV, against a bar of 0.40 and 1.31 for predicting no change", "least_change_taken_as_resolved": "0.65 eV"}, "hole barrier": {"bar": "missed, with an error in a change of substrate of 0.80 eV, against a bar of 0.40 and 1.71 for predicting no change", "least_change_taken_as_resolved": "0.8 eV"}}, "failed": {"a barrier's change between two metals on one substrate": "an error of 0.44 eV, against a bar of 0.40 and 0.38 for predicting no change", "work of separation": "an error in a change of 1.04 J/m², against a bar of 0.45 and 0.54 for predicting no change"}}, "known_limit": "Against measurements of liquid metals on crystals with a gap, this method's works of separation did worse than predicting no change. They are those of ideal, clean faces, and can be many times the measured ones, above all on diamond, SiC and nitrides.", "warnings": ["Nothing tests how far the two crystals would react in time, or whether this interface could be grown. Other faces, endings or oxygen contents can give very different values."], "substrate": {"formula": "WS2", "space_group": "P6_3/mmc", "lattice_lengths_A": [3.167, 3.167, 12.419], "face": "(0001)", "cells_in_the_ending": 1, "outer_planes_before_relaxing": "S, W at 1.6 Å", "on_the_relaxed_bare_face": "each element's outermost atom lies at a depth of 0.0 Å for S and 1.6 Å for W", "hse06_gap_eV": 1.5, "r2scan_rvv10_gap_without_spin_orbit_coupling_eV": 1.11, "spin_orbit_coupling_included": true, "bare_ionisation_energy_eV": 5.46, "bare_electron_affinity_eV": 3.95}, "film": {"formula": "Na", "space_group": "Im-3m", "lattice_lengths_A": [4.183, 4.183, 4.183], "face": "(110)", "cells_in_the_ending": 1, "outer_planes_before_relaxing": "Na, Na at 3.0 Å", "note": "The lattice lengths are the unstrained crystal's, and the bare levels the strained film's.", "bare_work_function_eV": 2.97}, "fit": "8 cells of Na(110) on 11 of WS₂(0001), with [001] along [5-4-10], in 95.6 Å² and 164 atoms; the film is strained by +1.5% and −4.9% in the plane and +0.9% along its normal", "values": {"electron_barrier_eV": 0.42, "hole_barrier_eV": 1.08, "work_of_separation_J_per_m2": 0.59, "shortest_distance_across_A": 2.77, "interface_dipole_eV": -1.41}, "standard_errors": {}, "definitions": {"electron_barrier_eV": "The substrate's conduction edge less the Fermi level.", "hole_barrier_eV": "The Fermi level less the substrate's valence edge.", "work_of_separation_J_per_m2": "The energy to part the interface into two relaxed slabs, with the film still strained.", "shortest_distance_across_A": "The shortest distance between an atom of the substrate and one of the film.", "interface_dipole_eV": "How far joining raises the film's levels against the substrate's, from where a common vacuum level puts them."}, "search": ["the learned potential PET-MAD, with D3's dispersion, relaxed 32 placings, and has a work of separation of 1.14 J/m² for this one", "WS₂ ends, before relaxing and in one cell of its face, in S, W at 1.6 Å"], "other_endings": [], "bonding": "shortest distance across 2.77 Å (Na–S, the film's atom first); contacts within 1.17 times their covalent radii and 0.7 Å of both atoms' shortest: Na–S 17.8 per nm² at 2.77–3.07 Å", "structure": {"cell_A": [[-1.584, 8.229, 0.0], [-11.086, -2.743, 0.0], [0.0, 0.0, 46.08]], "symbols": "S W S S W S S W S S W S S W S S W S S W S S W S S W S S W S S W S S W S S W S S W S S W S S W S S W S S W S S W S S W S S W S S W S S W S S W S S W S S W S S W S S W S S W S S W S S W S S W S S W S S W S S W S S W S S W S S W S S W S S W S S W S S W S S W S S W S Na Na Na Na Na Na Na Na Na Na Na Na Na Na Na Na Na Na Na Na Na Na Na Na Na Na Na Na Na Na Na Na", "substrate_atoms": 132, "positions_from_the_learned_potential_A": [[-7.92, 0.91, 6.57], [-9.5, 1.83, 8.13], [-7.92, 0.91, 9.69], [-9.5, 1.83, 12.75], [-7.92, 0.91, 14.31], [-9.5, 1.83, 15.87], [-7.92, 0.91, 18.96], [-9.5, 1.83, 20.52], [-7.92, 0.91, 22.08], [-9.5, 1.83, 25.14], [-7.92, 0.91, 26.7], [-9.5, 1.82, 28.27], [-9.5, 3.66, 6.57], [-11.09, 4.57, 8.13], [-9.5, 3.66, 9.69], [-11.09, 4.57, 12.75], [-9.5, 3.66, 14.31], [-11.09, 4.57, 15.87], [-9.5, 3.66, 18.96], [-11.09, 4.57, 20.52], [-9.5, 3.66, 22.08], [-11.08, 4.57, 25.14], [-9.5, 3.65, 26.71], [-11.08, 4.57, 28.26], [-4.75, 0.91, 6.57], [-6.34, 1.83, 8.13], [-4.75, 0.91, 9.69], [-6.33, 1.83, 12.75], [-4.75, 0.91, 14.31], [-6.33, 1.83, 15.87], [-4.75, 0.91, 18.96], [-6.33, 1.83, 20.52], [-4.75, 0.91, 22.08], [-6.34, 1.83, 25.13], [-4.75, 0.92, 26.69], [-6.34, 1.81, 28.26], [-6.33, 3.66, 6.57], [-7.92, 4.57, 8.13], [-6.33, 3.66, 9.69], [-7.92, 4.57, 12.75], [-6.33, 3.66, 14.31], [-7.92, 4.57, 15.87], [-6.33, 3.66, 18.96], [-7.92, 4.57, 20.52], [-6.33, 3.66, 22.08], [-7.92, 4.57, 25.13], [-6.34, 3.65, 26.7], [-7.9, 4.57, 28.27], [-7.92, 6.4, 6.57], [-7.92, -0.92, 8.13], [-7.92, 6.4, 9.69], [-7.92, -0.91, 12.75], [-7.92, 6.4, 14.31], [-7.92, -0.91, 15.87], [-7.92, 6.4, 18.96], [-7.92, -0.91, 20.52], [-7.92, 6.4, 22.08], [-7.92, -0.92, 25.13], [-7.91, 6.4, 26.7], [-7.91, -0.94, 28.26], [-1.58, 0.91, 6.57], [-3.17, 1.83, 8.13], [-1.58, 0.91, 9.69], [-3.17, 1.83, 12.75], [-1.58, 0.91, 14.31], [-3.17, 1.83, 15.87], [-1.58, 0.91, 18.96], [-3.17, 1.83, 20.52], [-1.58, 0.91, 22.08], [-3.16, 1.84, 25.12], [-1.58, 0.92, 26.7], [-3.17, 1.86, 28.25], [-3.17, 3.66, 6.57], [-4.75, 4.57, 8.13], [-3.17, 3.66, 9.69], [-4.75, 4.57, 12.75], [-3.17, 3.66, 14.31], [-4.75, 4.57, 15.87], [-3.17, 3.66, 18.96], [-4.75, 4.57, 20.52], [-3.17, 3.66, 22.08], [-4.76, 4.58, 25.13], [-3.17, 3.67, 26.69], [-4.76, 4.57, 28.26], [-4.75, 6.4, 6.57], [-4.75, -0.92, 8.13], [-4.75, 6.4, 9.69], [-4.75, -0.91, 12.75], [-4.75, 6.4, 14.31], [-4.75, -0.91, 15.87], [-4.75, 6.4, 18.96], [-4.75, -0.91, 20.52], [-4.75, 6.4, 22.08], [-4.75, -0.91, 25.13], [-4.75, 6.41, 26.7], [-4.73, -0.9, 28.26], [-9.5, -1.83, 6.57], [-11.09, -0.92, 8.13], [-9.5, -1.83, 9.69], [-11.09, -0.91, 12.75], [-9.5, -1.83, 14.31], [-11.09, -0.91, 15.87], [-9.5, -1.83, 18.96], [-11.09, -0.91, 20.52], [-9.5, -1.83, 22.08], [-11.08, -0.91, 25.13], [-9.5, -1.83, 26.7], [-11.09, -0.91, 28.26], [-11.08, 0.91, 6.57], [-1.58, 4.57, 8.13], [-11.09, 0.91, 9.69], [-1.58, 4.57, 12.75], [-11.09, 0.91, 14.31], [-1.58, 4.57, 15.87], [-11.09, 0.91, 18.96], [-1.58, 4.57, 20.52], [-11.09, 0.91, 22.08], [-1.58, 4.58, 25.13], [-11.08, 0.92, 26.71], [-1.59, 4.59, 28.26], [-1.58, 6.4, 6.57], [-3.17, 7.31, 8.13], [-1.58, 6.4, 9.69], [-3.17, 7.31, 12.75], [-1.58, 6.4, 14.31], [-3.17, 7.31, 15.87], [-1.58, 6.4, 18.96], [-3.17, 7.31, 20.52], [-1.58, 6.4, 22.08], [-3.17, 7.32, 25.13], [-1.59, 6.41, 26.7], [-3.17, 7.33, 28.27], [-11.33, -0.88, 39.51], [-12.52, 5.28, 36.59], [-11.38, -0.94, 33.73], [-10.77, -2.61, 30.59], [-5.79, 0.49, 39.51], [-6.98, 6.66, 36.59], [-5.77, 0.53, 33.56], [-7.36, 6.31, 30.61], [-3.41, 3.23, 39.51], [-3.02, 1.17, 36.59], [-3.39, 3.24, 33.54], [-3.25, 0.57, 30.65], [-12.12, 3.23, 39.51], [-11.73, 1.17, 36.59], [-12.1, 3.25, 33.55], [-11.64, 0.77, 30.62], [-8.96, 1.86, 39.51], [-8.56, -0.2, 36.59], [-8.99, 1.87, 33.69], [-8.16, 0.5, 30.57], [-6.58, 4.6, 39.51], [-6.19, 2.54, 36.59], [-6.64, 4.6, 33.72], [-5.8, 3.13, 30.63], [-4.2, 7.34, 39.51], [-3.81, 5.28, 36.59], [-4.23, 7.24, 33.7], [-3.35, 5.51, 30.54], [-9.75, 5.97, 39.51], [-9.36, 3.91, 36.59], [-9.77, 6.05, 33.53], [-9.54, 3.7, 30.54]], "relaxed_positions_A": [[-7.92, 0.91, 6.57], [-9.5, 1.83, 8.13], [-7.92, 0.91, 9.69], [-9.5, 1.83, 12.75], [-7.92, 0.91, 14.31], [-9.5, 1.83, 15.87], [-7.92, 0.91, 18.96], [-9.5, 1.83, 20.52], [-7.92, 0.91, 22.08], [-9.51, 1.83, 25.15], [-7.93, 0.91, 26.72], [-9.51, 1.82, 28.32], [-9.5, 3.66, 6.57], [-11.09, 4.57, 8.13], [-9.5, 3.66, 9.69], [-11.09, 4.57, 12.75], [-9.5, 3.66, 14.31], [-11.09, 4.57, 15.87], [-9.5, 3.66, 18.96], [-11.09, 4.57, 20.52], [-9.5, 3.66, 22.08], [-11.08, 4.57, 25.16], [-9.49, 3.65, 26.73], [-11.09, 4.57, 28.3], [-4.75, 0.91, 6.57], [-6.34, 1.83, 8.13], [-4.75, 0.91, 9.69], [-6.33, 1.83, 12.75], [-4.75, 0.91, 14.31], [-6.33, 1.83, 15.87], [-4.75, 0.91, 18.96], [-6.33, 1.83, 20.52], [-4.75, 0.91, 22.08], [-6.34, 1.82, 25.14], [-4.75, 0.92, 26.7], [-6.33, 1.81, 28.29], [-6.33, 3.66, 6.57], [-7.92, 4.57, 8.13], [-6.33, 3.66, 9.69], [-7.92, 4.57, 12.75], [-6.33, 3.66, 14.31], [-7.92, 4.57, 15.87], [-6.33, 3.66, 18.96], [-7.92, 4.57, 20.52], [-6.33, 3.66, 22.08], [-7.92, 4.57, 25.15], [-6.34, 3.65, 26.71], [-7.9, 4.57, 28.32], [-7.92, 6.4, 6.57], [-7.92, -0.92, 8.13], [-7.92, 6.4, 9.69], [-7.92, -0.91, 12.75], [-7.92, 6.4, 14.31], [-7.92, -0.91, 15.87], [-7.92, 6.4, 18.96], [-7.92, -0.91, 20.52], [-7.92, 6.4, 22.08], [-7.92, -0.92, 25.15], [-7.91, 6.39, 26.72], [-7.91, -0.93, 28.3], [-1.58, 0.91, 6.57], [-3.17, 1.83, 8.13], [-1.58, 0.91, 9.69], [-3.17, 1.83, 12.75], [-1.58, 0.91, 14.31], [-3.17, 1.83, 15.87], [-1.58, 0.91, 18.96], [-3.17, 1.83, 20.52], [-1.58, 0.91, 22.08], [-3.16, 1.83, 25.14], [-1.59, 0.91, 26.71], [-3.17, 1.85, 28.28], [-3.17, 3.66, 6.57], [-4.75, 4.57, 8.13], [-3.17, 3.66, 9.69], [-4.75, 4.57, 12.75], [-3.17, 3.66, 14.31], [-4.75, 4.57, 15.87], [-3.17, 3.66, 18.96], [-4.75, 4.57, 20.52], [-3.17, 3.66, 22.08], [-4.76, 4.57, 25.14], [-3.17, 3.66, 26.7], [-4.75, 4.57, 28.3], [-4.75, 6.4, 6.57], [-4.75, -0.92, 8.13], [-4.75, 6.4, 9.69], [-4.75, -0.91, 12.75], [-4.75, 6.4, 14.31], [-4.75, -0.91, 15.87], [-4.75, 6.4, 18.96], [-4.75, -0.91, 20.52], [-4.75, 6.4, 22.08], [-4.75, -0.92, 25.14], [-4.75, 6.4, 26.71], [-4.73, -0.9, 28.29], [-9.5, -1.83, 6.57], [-11.09, -0.92, 8.13], [-9.5, -1.83, 9.69], [-11.09, -0.91, 12.75], [-9.5, -1.83, 14.31], [-11.09, -0.91, 15.87], [-9.5, -1.83, 18.96], [-11.09, -0.91, 20.52], [-9.5, -1.83, 22.08], [-11.08, -0.91, 25.15], [-9.51, -1.83, 26.72], [-11.09, -0.91, 28.31], [-11.08, 0.91, 6.57], [-1.58, 4.57, 8.13], [-11.09, 0.91, 9.69], [-1.58, 4.57, 12.75], [-11.09, 0.91, 14.31], [-1.58, 4.57, 15.87], [-11.09, 0.91, 18.96], [-1.58, 4.57, 20.52], [-11.09, 0.91, 22.08], [-1.58, 4.58, 25.15], [-11.09, 0.91, 26.72], [-1.6, 4.58, 28.3], [-1.58, 6.4, 6.57], [-3.17, 7.31, 8.13], [-1.58, 6.4, 9.69], [-3.17, 7.31, 12.75], [-1.58, 6.4, 14.31], [-3.17, 7.31, 15.87], [-1.58, 6.4, 18.96], [-3.17, 7.31, 20.52], [-1.58, 6.4, 22.08], [-3.17, 7.32, 25.14], [-1.59, 6.41, 26.71], [-3.17, 7.33, 28.31], [-11.34, -0.89, 39.6], [-12.53, 5.28, 36.68], [-11.39, -0.94, 33.78], [-10.73, -2.6, 30.67], [-5.8, 0.48, 39.6], [-6.99, 6.65, 36.68], [-5.77, 0.53, 33.63], [-7.32, 6.33, 30.7], [-3.42, 3.22, 39.6], [-3.03, 1.16, 36.68], [-3.39, 3.24, 33.61], [-3.24, 0.64, 30.77], [-12.13, 3.22, 39.6], [-11.74, 1.16, 36.68], [-12.1, 3.25, 33.6], [-11.67, 0.78, 30.7], [-8.97, 1.85, 39.6], [-8.57, -0.21, 36.68], [-9.0, 1.85, 33.75], [-8.16, 0.46, 30.68], [-6.59, 4.59, 39.6], [-6.2, 2.54, 36.68], [-6.64, 4.58, 33.76], [-5.8, 3.1, 30.71], [-4.21, 7.34, 39.6], [-3.82, 5.28, 36.68], [-4.23, 7.24, 33.75], [-3.36, 5.53, 30.63], [-9.76, 5.97, 39.6], [-9.37, 3.91, 36.68], [-9.77, 6.05, 33.58], [-9.54, 3.7, 30.61]], "largest_force_eV_per_A": 0.023}, "run_times": ["structure search with the learned potential PET-MAD and D3 (164 atoms): 132 s on 16 vCPUs (Intel Xeon).", "r²SCAN+rVV10 potentials and edges of a bulk crystal in our DFT code (6 atoms): 7 s on 16 vCPUs (AMD EPYC).", "HSE06 band edges of a bulk crystal in our DFT code (6 atoms): 10 s on 16 vCPUs (AMD EPYC).", "r²SCAN+rVV10 relaxation of a slab in our DFT code, 3 runs (32 to 164 atoms): 14 to 249 s each on 16 vCPUs (AMD EPYC).", "r²SCAN+rVV10 single point of a slab in our DFT code (164 atoms): 209 s on 60 vCPUs (Intel Xeon).", "r²SCAN+rVV10 single point of a slab in our DFT code, 2 runs (32 to 132 atoms): 10 to 169 s each on 16 vCPUs (AMD EPYC)."]}